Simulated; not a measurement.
{"formula": "RaAu2O4", "space_group": "I4_1/a", "property": "Bader charges", "method": {"name": "r²SCAN, with Bader's analysis of the density", "program": "our DFT code", "known_error": "In our tests on over 100 crystals, our DFT code's and VASP's mean charges of an element differed by 0.01 e in the median, and by about 0.3 e at most, in perchlorates, where our DFT code's match a calculation with all the electrons."}, "notes": ["A Bader charge is not an oxidation state: in a salt it's usually smaller, and in an alloy it also counts how the atoms share the space.", "Our own script averages the atoms' charges, and gives any maximum of the density on a bond between two like atoms of a non-metal or metalloid to those atoms.", "The values leave out spin–orbit coupling.", "The remaining notes are on the crystal's structure and ground state.", "Nearly all the compounds of Ra from which the hull is built are copies of like elements' compounds, so a missing competing phase is likelier than usual.", "In our tests on compounds of Rh, Ir, Pd, Pt or Au with oxygen or a halogen, the gap in r²SCAN was typically 30 to 50% narrower than HSE06's, which may itself be too wide."], "structure": {"origin_choice": 2, "cell": {"a": 6.613, "c": 10.279}, "sites": [["Ra", "4a", 0, 0.25, 0.125], ["Au", "8d", 0, 0, 0.5], ["O", "16f", 0.1495, 0.008, 0.3304]], "relaxed_in": "r²SCAN", "starting_structure": "a guess, made by putting other elements into another crystal's structure, with its cell estimated from like compounds, by learned potentials and a fit to DFT's volumes"}, "values": {"mean_charges_e": {"Ra": 1.68, "Au": 1.14, "O": -0.99}, "mean_basin_volumes_Å3": {"Ra": 27.0, "Au": 17.4, "O": 12.6}}, "ground_state": {"method": "r²SCAN", "program": "our DFT code", "energy_above_hull_meV_per_atom": 0, "magnetic_order": "none"}, "run_times": {"this_property": ["Our DFT code, r²SCAN single point with Bader charges (14 atoms, 200 k-points): 52 s on 4 vCPUs (Intel Xeon)."]}}